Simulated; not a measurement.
{"formula": "GdCmZr2O7", "space_group": "Imma", "property": "effective masses", "method": {"name": "r²SCAN without spin–orbit coupling or phonons, as the bare bands' conductivity masses, averaged over each edge's carriers at 300 K", "program": "The DFT code and BoltzTraP2 26.3.1"}, "notes": ["A carrier's mass is the harmonic mean over directions.", "The distance to the next band is the least at one k-point, among the states within 0.1 eV of the edge.", "The moments are held in their order, which a real crystal may have lost at 300 K. Another order, even of nearly the same energy, can halve or double a heavy mass.", "In reality an actinide's 5f bands are much changed by spin–orbit coupling and by correlation, which are left out, so the figures for any edge that is made of them are only a rough guide.", "Coordinates of k are in the reciprocal axes of the conventional cell.", "The remaining notes are on the crystal's structure and ground state.", "Nearly all the compounds of Cm from which the hull is built are copies of like elements' compounds, so a missing competing phase is likelier than usual.", "The gap in r²SCAN is typically 20 to 30% too narrow, by our tests.", "With spin–orbit coupling a gap in r²SCAN is usually too narrow, so it needn't be nearer the real one than the gap without.", "r²SCAN can choose the wrong magnetic order, or give one to a crystal that really has none."], "caution": "Some of these results are doubtful; see the notes after them.", "values": {"electron_mass_mₑ": 0.72, "electron_masses_by_direction_mₑ": {"along b": 0.71, "along c": 0.72, "along a": 0.74}, "electron_density_of_states_mass_mₑ": 0.69, "effective_density_of_conduction_states_at_300_K_per_cm3": 1.4e+19, "conduction_bottom_at": "Γ", "distance_to_the_next_conduction_band_of_its_spin_eV": 0.78, "hole_mass_mₑ": 8.4, "hole_masses_by_direction_mₑ": {"along b": 5.3, "along c": 9.3, "along a": 16}, "hole_density_of_states_mass_mₑ": 13, "effective_density_of_valence_states_at_300_K_per_cm3": 1.2e+21, "valence_top_at": "zone-boundary point k = (0.5, 0.5, 0)", "distance_to_the_next_valence_band_of_its_spin_eV": 0.36}, "structure": {"cell": {"a": 7.51, "b": 7.514, "c": 10.627}, "sites": [["Gd", "4a", 0, 0, 0], ["Cm", "4c", 0.25, 0.25, 0.25], ["Zr", "4b", 0, 0, 0.5], ["Zr", "4d", 0.25, 0.25, 0.75], ["O", "4e", 0, 0.25, 0.1207], ["O", "4e", 0, 0.25, 0.4135], ["O", "4e", 0, 0.25, 0.8361], ["O", "16j", 0.2121, 0.0392, 0.6244]], "relaxed_in": "r²SCAN", "starting_structure": "a guess, made by putting other elements into another crystal's structure, with its cell estimated from like compounds, by learned potentials and a fit to DFT's volumes"}, "ground_state": {"method": "r²SCAN", "program": "dft", "energy_above_hull_meV_per_atom": 10, "magnetic_order": "antiferromagnetic"}, "notes_on_the_results": {"on_the_method": {"known_error": "We have no test on magnets or on bands as narrow as its holes', whose masses depend strongly on the functional, and whose real carriers often hop as small polarons."}}, "run_times": {"this_property": ["r²SCAN single point with band energies, 6 runs (22 atoms, 5×5×5 k-mesh, spin-polarised): from 97 s (bands at 1 k-point) to 2.6 min (bands at 310 k-points) on 16 vCPUs (Intel Xeon), summing to 13 min.", "BoltzTraP2, band interpolation and Boltzmann transport (22 atoms, 6 bands, 630 irreducible k-points): 10 s on 4 vCPUs (AMD EPYC).", "Together these used 3.5 vCPU-hours."]}}